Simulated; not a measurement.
{"material": "Ibam Ba₂ZnAs₂(010) on C2/c LuNbO₄(110)", "family": "junctions of semiconductors and insulators", "design": {"substrate": "LuNbO4", "film": "Ba2ZnAs2", "fit": 1}, "method": "One abrupt interface between two stoichiometric slabs in vacuum, at 0 K, with the film strained to the substrate. Indices are on the axes of each space group's standard setting. Each crystal was relaxed beforehand in r²SCAN+rVV10 in VASP. The learned potential PET-MAD ranked its faces and endings, and with D3 chose the arrangement, and but for magnetic metals and some other magnets set the film's thinning and inner displacements and each slab's far face, which DFT holds as they are. r²SCAN+rVV10 in our DFT code (PAW, 480 eV, dipole correction) relaxed up to 6 Å on each side of the interface, and the same atoms of each slab alone, for up to three pairs of endings. The values are those of the pair with the highest work of separation less the cost of its two cuts, which is the potential's less what the bare slabs gain in DFT. Band edges are those of the unstrained bulk crystals in HSE06, plus any spin–orbit shift from r²SCAN in VASP, lined up by the atoms' potentials in each slab's middle, and followed to the interface along any field there.", "check_against_measurements": {"summary": "The valence offsets were compared with published measurements on 103 pairs, whatever face was measured, and the conduction offsets on 40, many of them derived from measured gaps. They were 0.91 and 0.93 eV off (root mean square). Half of the valence offsets were within 0.38 eV, but 19 missed by over 1 eV, and the worst by 3.9 eV. Sorted afterwards, those with a face that is said to be made neutral by a partly filled plane, or with a warning of a field, did no better than predicting no change, and those with a gap of over 6 eV were about 1.2 eV off. The work and the dipole are unchecked. About a fifth of the library was added after this comparison: most of its magnets, ordered alloys and semimetals, every crystal of over 24 atoms, and those with Pr, Nd or a noble gas.", "properties": {"valence offset": {"bar": "missed, with a mean error in a change of 0.92 eV, against a bar of 0.35 and 1.76 for predicting no change", "least_change_taken_as_resolved": "0.95 eV"}, "conduction offset": {"bar": "missed, with a mean error in a change of 0.70 eV, against a bar of 0.35 and 1.42 for predicting no change", "least_change_taken_as_resolved": "0.95 eV"}}}, "known_limit": "Where our DFT code holds a lanthanide's 4f shell in the core, it uses pslibrary's PAW files with an added f projector. That projector was set by agreement with VASP, so a repeat in VASP isn't wholly independent. Our DFT code often warns that a k-mesh, which is shifted off Γ, lacks the crystal's symmetry. For 107 bulk crystals with that warning, the HSE06 gaps were within 0.1 eV of VASP's. Its effect on the slabs is untested.", "warnings": ["The 4f electrons of Lu are held in the core, as for a trivalent atom, by pslibrary's PAW files with an added f projector that was set by agreement with VASP.", "Nothing tests how far the two crystals would react in time, or whether this interface could be grown. Other faces, endings or oxygen contents can give very different values."], "substrate": {"formula": "LuNbO4", "space_group": "C2/c", "lattice_lengths_A": [6.954, 10.71, 5.019], "face": "(110)", "cells_in_the_ending": 1, "outer_planes_before_relaxing": "LuO, O₂ at 0.6 Å, Nb at 1.3 Å, O at 1.6 Å", "on_the_relaxed_bare_face": "each element's outermost atom lies at a depth of 0.0 Å for O, 0.5 Å for Lu and 1.3 Å for Nb", "hse06_gap_eV": 5.2, "r2scan_rvv10_gap_without_spin_orbit_coupling_eV": 4.1, "spin_orbit_coupling_included": true, "bare_ionisation_energy_eV": 6.51, "bare_electron_affinity_eV": 1.31}, "film": {"formula": "Ba2ZnAs2", "space_group": "Ibam", "lattice_lengths_A": [6.881, 13.437, 6.543], "face": "(010)", "cells_in_the_ending": 1, "outer_planes_before_relaxing": "Ba₂, As₂ at 0.4 Å, Zn₂ at 1.9 Å", "on_the_relaxed_bare_face": "each element's outermost atom lies at a depth of 0.0 Å for Ba, 0.4 Å for As and 1.9 Å for Zn", "note": "The lattice lengths are the unstrained crystal's, and the bare levels the strained film's.", "hse06_gap_eV": 1.12, "r2scan_rvv10_gap_without_spin_orbit_coupling_eV": 0.87, "spin_orbit_coupling_included": true, "bare_ionisation_energy_eV": 2.93, "bare_electron_affinity_eV": 1.81}, "fit": "2 cells of Ba₂ZnAs₂(010) on 3 of LuNbO₄(110), with [001] along [1-12], in 89.5 Å² and 224 atoms; the film is strained by +0.9% and −1.5% in the plane and +0.3% along its normal", "values": {"valence_offset_eV": 3.56, "conduction_offset_eV": -0.53, "work_of_separation_J_per_m2": 1.09, "shortest_distance_across_A": 2.55, "interface_dipole_eV": -0.02, "alignment": "straddling (type I), with the lower conduction edge in Ba₂ZnAs₂ and the higher valence edge in Ba₂ZnAs₂"}, "standard_errors": {}, "definitions": {"valence_offset_eV": "The film's valence edge less the substrate's.", "conduction_offset_eV": "The film's conduction edge less the substrate's.", "work_of_separation_J_per_m2": "The energy to part the interface into two relaxed slabs, with the film still strained.", "shortest_distance_across_A": "The shortest distance between an atom of the substrate and one of the film.", "interface_dipole_eV": "How far joining raises the film's levels against the substrate's, from where a common vacuum level puts them."}, "search": ["the learned potential PET-MAD, with D3's dispersion, relaxed 32 placings, and has a work of separation of 1.15 J/m² for this one", "LuNbO₄ ends, before relaxing and in one cell of its face, in LuO, O₂ at 0.6 Å, Nb at 1.3 Å, O at 1.6 Å", "Ba₂ZnAs₂ ends, before relaxing and in one cell of its face, in Ba₂, As₂ at 0.4 Å, Zn₂ at 1.9 Å"], "other_endings": [], "bonding": "shortest distance across 2.55 Å (Ba–O, the film's atom first); contacts within 1.17 times their covalent radii and 0.7 Å of both atoms' shortest: Ba–O 8.9 per nm² at 2.55–3.06 Å, As–Lu 3.4 per nm² at 2.85–3.19 Å, Ba–Lu 1.1 per nm² at 3.47 Å", "structure": {"cell_A": [[2.682, 5.942, 0.0], [-12.374, 5.942, 0.0], [0.0, 0.0, 57.6]], "symbols": "O Lu O O Nb O O Nb O O Lu O O Lu O O Nb O O Nb O O Lu O O Lu O O Nb O O Nb O O Lu O O Lu O O Nb O O Nb O O Lu O O Lu O O Nb O O Nb O O Lu O O Lu O O Nb O O Nb O O Lu O O Lu O O Nb O O Nb O O Lu O O Lu O O Nb O O Nb O O Lu O O Lu O O Nb O O Nb O O Lu O O Lu O O Nb O O Nb O O Lu O O Lu O O Nb O O Nb O O Lu O O Lu O O Nb O O Nb O O Lu O Ba Ba As As Zn Zn As As Ba Ba Ba Ba As As Zn Zn As As Ba Ba Ba Ba As As Zn Zn As As Ba Ba Ba Ba As As Zn Zn As As Ba Ba Ba Ba As As Zn Zn As As Ba Ba Ba Ba As As Zn Zn As As Ba Ba Ba Ba As As Zn Zn As As Ba Ba Ba Ba As As Zn Zn As As Ba Ba", "substrate_atoms": 144, "positions_from_the_learned_potential_A": [[-3.5, 5.85, 6.87], [-7.23, 10.16, 7.4], [-6.37, 8.13, 7.48], [-3.79, 8.66, 7.8], [-7.58, 6.8, 8.13], [-11.25, 5.49, 8.49], [-8.86, 4.27, 9.16], [-4.97, 8.75, 9.29], [-3.69, 6.93, 9.73], [-6.16, 7.55, 10.18], [-10.26, 5.48, 10.57], [-6.51, 3.54, 10.56], [-6.47, 9.85, 11.77], [-7.72, 7.94, 11.75], [-11.79, 5.83, 12.18], [-4.26, 6.45, 12.48], [-7.92, 4.52, 12.99], [-4.02, 9.09, 13.29], [-6.62, 8.02, 13.7], [-5.41, 6.64, 14.01], [-9.06, 4.71, 14.51], [-8.89, 11.27, 14.81], [-7.92, 9.17, 15.22], [-4.2, 7.26, 15.27], [-6.79, 7.61, 16.37], [-8.09, 5.7, 16.41], [-7.12, 3.6, 16.83], [-6.94, 10.16, 17.12], [-5.58, 8.23, 17.63], [-4.37, 6.86, 17.93], [-11.98, 5.78, 18.35], [-8.09, 10.35, 18.65], [-6.73, 8.42, 19.15], [-4.22, 9.04, 19.46], [-3.26, 6.93, 19.84], [-9.57, 5.05, 19.9], [-7.19, 5.38, 21.06], [-5.79, 9.39, 21.02], [-4.78, 7.31, 21.49], [-7.29, 7.89, 21.93], [-6.01, 6.08, 22.31], [-7.18, 10.52, 22.52], [-4.72, 9.39, 23.02], [-3.44, 8.03, 23.33], [-7.14, 6.11, 23.87], [-4.65, 6.78, 24.12], [-8.64, 4.55, 24.27], [-7.48, 8.88, 24.77], [-8.52, 5.85, 6.87], [0.13, 4.22, 7.4], [0.98, 2.19, 7.48], [-8.81, 8.66, 7.8], [-0.23, 0.86, 8.13], [-1.22, 5.49, 8.49], [1.18, 4.27, 9.16], [-9.99, 8.75, 9.29], [-8.71, 6.93, 9.73], [-11.18, 7.55, 10.18], [-0.22, 5.48, 10.57], [-8.85, 9.49, 10.56], [0.88, 3.91, 11.77], [-0.37, 1.99, 11.75], [-1.75, 5.83, 12.18], [-9.28, 6.45, 12.48], [-10.25, 10.46, 12.99], [-9.04, 9.09, 13.29], [0.74, 2.07, 13.7], [-10.43, 6.64, 14.01], [0.97, 4.71, 14.51], [-1.54, 5.33, 14.81], [-0.56, 3.23, 15.22], [-9.22, 7.26, 15.27], [0.56, 1.67, 16.37], [1.95, 5.7, 16.41], [-9.45, 9.54, 16.83], [0.41, 4.22, 17.12], [-10.6, 8.23, 17.63], [-9.39, 6.86, 17.93], [-1.95, 5.78, 18.35], [-0.74, 4.41, 18.65], [0.63, 2.48, 19.15], [-9.23, 9.05, 19.49], [-8.29, 6.94, 19.86], [0.48, 5.03, 19.91], [-9.5, 11.32, 21.1], [-10.78, 9.43, 21.09], [-9.78, 7.34, 21.58], [0.09, 2.01, 21.87], [-11.0, 6.07, 22.37], [0.25, 4.7, 22.57], [-9.8, 9.39, 23.26], [-8.53, 8.02, 23.44], [-12.23, 6.24, 23.82], [-9.58, 6.62, 24.16], [1.3, 4.82, 24.44], [-0.18, 3.11, 24.7], [1.52, 5.85, 6.87], [-4.89, 4.22, 7.4], [-4.04, 2.19, 7.48], [-1.45, 2.72, 7.8], [-2.56, 6.8, 8.13], [-6.24, 5.49, 8.49], [-3.84, 4.27, 9.16], [-2.64, 2.81, 9.29], [-1.35, 0.99, 9.73], [-1.14, 7.55, 10.18], [-5.24, 5.48, 10.57], [-1.49, 3.54, 10.56], [-4.14, 3.91, 11.77], [-2.7, 7.94, 11.75], [-6.77, 5.83, 12.18], [0.76, 6.45, 12.48], [-2.9, 4.52, 12.99], [-1.69, 3.15, 13.29], [-4.28, 2.07, 13.7], [-0.39, 6.64, 14.01], [-4.05, 4.71, 14.51], [-6.56, 5.33, 14.81], [-5.58, 3.23, 15.22], [-1.86, 1.32, 15.27], [-1.77, 7.61, 16.37], [-3.07, 5.7, 16.41], [-2.1, 3.6, 16.83], [-4.61, 4.22, 17.12], [-3.25, 2.29, 17.63], [0.65, 6.86, 17.93], [-6.97, 5.78, 18.35], [-5.75, 4.41, 18.65], [-4.39, 2.48, 19.15], [-1.88, 3.1, 19.47], [-0.92, 1.0, 19.86], [-4.53, 5.03, 19.88], [-2.12, 5.37, 21.07], [-3.42, 3.47, 21.04], [-2.42, 1.4, 21.54], [-2.25, 7.9, 21.81], [-0.97, 6.1, 22.32], [-4.82, 4.65, 22.47], [-2.41, 3.5, 23.12], [-1.1, 2.16, 23.4], [-2.18, 6.24, 23.83], [0.36, 6.86, 24.21], [-3.74, 4.75, 24.31], [-5.07, 2.97, 24.57], [1.38, 6.24, 50.73], [-3.53, 4.97, 50.73], [-0.49, 3.54, 50.28], [-1.66, 7.67, 50.28], [-2.41, 2.63, 48.85], [-1.08, 5.61, 48.81], [-3.01, 4.7, 47.44], [0.86, 6.51, 47.44], [-2.31, 8.0, 46.98], [0.16, 3.22, 46.99], [-2.94, 4.71, 44.04], [0.8, 6.5, 44.04], [-2.26, 8.02, 43.63], [0.11, 3.19, 43.62], [-10.35, 10.06, 42.18], [-11.7, 7.09, 42.15], [1.45, 6.16, 40.7], [-3.6, 5.05, 40.7], [-0.54, 3.53, 40.29], [-1.6, 7.68, 40.29], [1.49, 6.19, 37.3], [-3.64, 5.02, 37.3], [-0.5, 3.56, 36.88], [-1.64, 7.65, 36.88], [-2.41, 2.63, 35.44], [-1.07, 5.6, 35.41], [-2.99, 4.68, 33.96], [0.83, 6.53, 33.96], [-2.3, 7.99, 33.55], [0.15, 3.22, 33.55], [-3.06, 4.71, 30.52], [0.63, 6.38, 30.59], [-2.21, 8.04, 29.92], [-0.04, 3.0, 30.36], [-4.09, 7.15, 28.54], [-5.53, 4.16, 28.38], [1.29, 5.77, 27.38], [-3.54, 5.01, 27.16], [-0.71, 3.11, 27.19], [-1.49, 7.37, 26.39], [-4.8, 9.21, 50.73], [-9.72, 7.94, 50.73], [-6.67, 6.51, 50.28], [-7.85, 10.64, 50.28], [-8.6, 5.61, 48.85], [-7.26, 8.58, 48.81], [-9.2, 7.67, 47.44], [-5.33, 9.48, 47.44], [-8.5, 10.97, 46.98], [-6.03, 6.19, 46.99], [-9.13, 7.68, 44.04], [-5.39, 9.47, 44.04], [-8.44, 10.99, 43.63], [-6.08, 6.16, 43.62], [-4.17, 7.09, 42.18], [-5.51, 4.12, 42.15], [-4.74, 9.13, 40.7], [-9.79, 8.02, 40.7], [-6.73, 6.5, 40.29], [-7.79, 10.65, 40.29], [-4.69, 9.16, 37.3], [-9.82, 7.99, 37.3], [-6.69, 6.53, 36.88], [-7.83, 10.62, 36.88], [-8.6, 5.6, 35.44], [-7.26, 8.57, 35.41], [-9.17, 7.65, 33.96], [-5.35, 9.5, 33.96], [-8.48, 10.96, 33.55], [-6.04, 6.19, 33.55], [-8.94, 7.51, 30.63], [-5.28, 9.47, 30.48], [-8.51, 10.77, 30.31], [-5.95, 6.22, 30.04], [-10.47, 9.81, 28.95], [-11.61, 6.93, 29.04], [-4.87, 9.47, 27.13], [-9.88, 7.85, 27.52], [-6.53, 6.83, 26.36], [-8.05, 10.58, 27.03]], "relaxed_positions_A": [[-3.5, 5.85, 6.87], [-7.23, 10.16, 7.4], [-6.37, 8.13, 7.48], [-3.79, 8.66, 7.8], [-7.58, 6.8, 8.13], [-11.25, 5.49, 8.49], [-8.86, 4.27, 9.16], [-4.97, 8.75, 9.29], [-3.69, 6.93, 9.73], [-6.16, 7.55, 10.18], [-10.26, 5.48, 10.57], [-6.51, 3.54, 10.56], [-6.47, 9.85, 11.77], [-7.72, 7.94, 11.75], [-11.79, 5.83, 12.18], [-4.26, 6.45, 12.48], [-7.92, 4.52, 12.99], [-4.02, 9.09, 13.29], [-6.62, 8.02, 13.7], [-5.41, 6.64, 14.01], [-9.06, 4.71, 14.51], [-8.89, 11.27, 14.81], [-7.92, 9.17, 15.22], [-4.2, 7.26, 15.27], [-6.79, 7.61, 16.37], [-8.09, 5.7, 16.41], [-7.12, 3.6, 16.83], [-6.94, 10.16, 17.12], [-5.58, 8.23, 17.63], [-4.37, 6.86, 17.93], [-11.98, 5.78, 18.35], [-8.09, 10.35, 18.65], [-6.73, 8.42, 19.15], [-4.22, 9.03, 19.45], [-3.25, 6.93, 19.85], [-9.56, 5.04, 19.89], [-7.19, 5.37, 21.03], [-5.77, 9.39, 21.02], [-4.8, 7.32, 21.42], [-7.29, 7.9, 21.87], [-5.99, 6.07, 22.28], [-7.16, 10.5, 22.48], [-4.72, 9.4, 22.99], [-3.41, 8.05, 23.3], [-7.12, 6.12, 23.83], [-4.63, 6.76, 24.05], [-8.62, 4.57, 24.23], [-7.46, 8.88, 24.71], [-8.52, 5.85, 6.87], [0.13, 4.22, 7.4], [0.98, 2.19, 7.48], [-8.81, 8.66, 7.8], [-0.23, 0.86, 8.13], [-1.22, 5.49, 8.49], [1.18, 4.27, 9.16], [-9.99, 8.75, 9.29], [-8.71, 6.93, 9.73], [-11.18, 7.55, 10.18], [-0.22, 5.48, 10.57], [-8.85, 9.49, 10.56], [0.88, 3.91, 11.77], [-0.37, 1.99, 11.75], [-1.75, 5.83, 12.18], [-9.28, 6.45, 12.48], [-10.25, 10.46, 12.99], [-9.04, 9.09, 13.29], [0.74, 2.07, 13.7], [-10.43, 6.64, 14.01], [0.97, 4.71, 14.51], [-1.54, 5.33, 14.81], [-0.56, 3.23, 15.22], [-9.22, 7.26, 15.27], [0.56, 1.67, 16.37], [1.95, 5.7, 16.41], [-9.45, 9.54, 16.83], [0.41, 4.22, 17.12], [-10.6, 8.23, 17.63], [-9.39, 6.86, 17.93], [-1.95, 5.78, 18.35], [-0.74, 4.41, 18.65], [0.63, 2.48, 19.15], [-9.23, 9.04, 19.47], [-8.28, 6.93, 19.87], [0.5, 5.03, 19.88], [-9.49, 11.31, 21.05], [-10.77, 9.43, 21.07], [-9.8, 7.34, 21.49], [0.08, 2.02, 21.79], [-10.97, 6.05, 22.31], [0.27, 4.7, 22.51], [-9.79, 9.4, 23.19], [-8.5, 8.04, 23.39], [-12.2, 6.24, 23.74], [-9.56, 6.62, 24.06], [1.32, 4.84, 24.37], [-0.13, 3.1, 24.62], [1.52, 5.85, 6.87], [-4.89, 4.22, 7.4], [-4.04, 2.19, 7.48], [-1.45, 2.72, 7.8], [-2.56, 6.8, 8.13], [-6.24, 5.49, 8.49], [-3.84, 4.27, 9.16], [-2.64, 2.81, 9.29], [-1.35, 0.99, 9.73], [-1.14, 7.55, 10.18], [-5.24, 5.48, 10.57], [-1.49, 3.54, 10.56], [-4.14, 3.91, 11.77], [-2.7, 7.94, 11.75], [-6.77, 5.83, 12.18], [0.76, 6.45, 12.48], [-2.9, 4.52, 12.99], [-1.69, 3.15, 13.29], [-4.28, 2.07, 13.7], [-0.39, 6.64, 14.01], [-4.05, 4.71, 14.51], [-6.56, 5.33, 14.81], [-5.58, 3.23, 15.22], [-1.86, 1.32, 15.27], [-1.77, 7.61, 16.37], [-3.07, 5.7, 16.41], [-2.1, 3.6, 16.83], [-4.61, 4.22, 17.12], [-3.25, 2.29, 17.63], [0.65, 6.86, 17.93], [-6.97, 5.78, 18.35], [-5.75, 4.41, 18.65], [-4.39, 2.48, 19.15], [-1.88, 3.09, 19.45], [-0.91, 0.99, 19.87], [-4.51, 5.03, 19.86], [-2.13, 5.37, 21.03], [-3.41, 3.47, 21.04], [-2.44, 1.4, 21.46], [-2.26, 7.91, 21.76], [-0.95, 6.09, 22.28], [-4.8, 4.64, 22.43], [-2.4, 3.51, 23.08], [-1.08, 2.17, 23.33], [-2.16, 6.24, 23.78], [0.39, 6.84, 24.11], [-3.72, 4.77, 24.27], [-5.03, 2.98, 24.51], [1.37, 6.17, 50.71], [-3.55, 4.9, 50.71], [-0.5, 3.47, 50.26], [-1.68, 7.6, 50.26], [-2.43, 2.57, 48.83], [-1.09, 5.54, 48.79], [-3.02, 4.63, 47.42], [0.84, 6.44, 47.42], [-2.33, 7.93, 46.96], [0.14, 3.15, 46.96], [-2.96, 4.64, 44.02], [0.78, 6.43, 44.02], [-2.27, 7.95, 43.6], [0.1, 3.12, 43.6], [-10.37, 9.99, 42.16], [-11.71, 7.02, 42.13], [1.43, 6.09, 40.68], [-3.62, 4.98, 40.68], [-0.56, 3.46, 40.27], [-1.62, 7.61, 40.27], [1.48, 6.13, 37.28], [-3.65, 4.95, 37.28], [-0.52, 3.49, 36.86], [-1.66, 7.58, 36.86], [-2.43, 2.56, 35.42], [-1.09, 5.54, 35.39], [-3.0, 4.61, 33.94], [0.82, 6.46, 33.94], [-2.31, 7.92, 33.53], [0.13, 3.16, 33.53], [-3.04, 4.67, 30.5], [0.68, 6.34, 30.55], [-2.21, 8.0, 29.89], [-0.03, 3.0, 30.29], [-4.09, 7.11, 28.53], [-5.54, 4.14, 28.36], [1.3, 5.78, 27.28], [-3.53, 4.97, 27.1], [-0.68, 3.11, 27.11], [-1.51, 7.42, 26.44], [-4.82, 9.14, 50.71], [-9.73, 7.88, 50.71], [-6.69, 6.44, 50.26], [-7.87, 10.58, 50.26], [-8.62, 5.54, 48.83], [-7.28, 8.51, 48.79], [-9.21, 7.6, 47.42], [-5.35, 9.41, 47.42], [-8.51, 10.9, 46.96], [-6.04, 6.12, 46.96], [-9.15, 7.61, 44.02], [-5.4, 9.41, 44.02], [-8.46, 10.92, 43.6], [-6.09, 6.1, 43.6], [-4.18, 7.02, 42.16], [-5.53, 4.05, 42.13], [-4.75, 9.07, 40.68], [-9.8, 7.95, 40.68], [-6.75, 6.43, 40.27], [-7.81, 10.58, 40.27], [-4.71, 9.1, 37.28], [-9.84, 7.92, 37.28], [-6.71, 6.46, 36.86], [-7.84, 10.55, 36.86], [-8.62, 5.54, 35.42], [-7.28, 8.51, 35.39], [-9.19, 7.58, 33.94], [-5.37, 9.44, 33.94], [-8.5, 10.89, 33.53], [-6.05, 6.13, 33.53], [-8.99, 7.51, 30.59], [-5.3, 9.46, 30.43], [-8.49, 10.76, 30.24], [-5.98, 6.2, 29.97], [-10.47, 9.8, 28.86], [-11.63, 6.9, 28.95], [-4.86, 9.44, 27.04], [-9.86, 7.81, 27.43], [-6.55, 6.79, 26.4], [-8.04, 10.54, 26.99]], "largest_force_eV_per_A": 0.009}, "run_times": ["structure search with the learned potential PET-MAD and D3 (224 atoms): 454 s on 16 vCPUs (AMD EPYC).", "r²SCAN+rVV10 potentials and edges of a bulk crystal in our DFT code (12 atoms): 8 s on 16 vCPUs (AMD EPYC).", "HSE06 band edges of a bulk crystal in our DFT code (12 atoms): 42 s on 16 vCPUs (AMD EPYC).", "r²SCAN+rVV10 potentials and edges of a bulk crystal in our DFT code (10 atoms): 11 s on 16 vCPUs (AMD EPYC).", "HSE06 band edges of a bulk crystal in our DFT code (10 atoms): 13 s on 16 vCPUs (AMD EPYC).", "r²SCAN+rVV10 relaxation of a slab in our DFT code, 2 runs (224 atoms): 4,073 to 9,940 s each on 60 vCPUs (Intel Xeon).", "r²SCAN+rVV10 single point of a slab in our DFT code (224 atoms): 1,039 s on 60 vCPUs (Intel Xeon).", "r²SCAN+rVV10 relaxation of a slab in our DFT code (144 atoms): 3,964 s on 16 vCPUs (Intel Xeon).", "r²SCAN+rVV10 single point of a slab in our DFT code (144 atoms): 473 s on 16 vCPUs (Intel Xeon).", "r²SCAN+rVV10 relaxation of a slab in our DFT code (80 atoms): 198 s on 16 vCPUs (Intel Xeon).", "r²SCAN+rVV10 single point of a slab in our DFT code (80 atoms): 108 s on 16 vCPUs (Intel Xeon)."]}